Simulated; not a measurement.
{"material": "P6₃/m Ca₅P₃O₁₂F(11-20) on Pmn2₁ Ag₃PSe₄(010)", "family": "junctions of semiconductors and insulators", "design": {"substrate": "Ag3PSe4", "film": "Ca5P3O12F", "fit": 1}, "method": "One abrupt interface between two stoichiometric slabs in vacuum, at 0 K, with the film strained to the substrate. Indices are on the axes of each space group's standard setting. Each crystal was relaxed beforehand in r²SCAN+rVV10 in VASP. The learned potential PET-MAD ranked its faces and endings, and with D3 chose the arrangement, and but for magnetic metals and some other magnets set the film's thinning and inner displacements and each slab's far face, which DFT holds as they are. r²SCAN+rVV10 in our DFT code (PAW, 480 eV, dipole correction) relaxed up to 6 Å on each side of the interface, and the same atoms of each slab alone, for up to three pairs of endings. The values are those of the pair with the highest work of separation less the cost of its two cuts, which is the potential's less what the bare slabs gain in DFT. Band edges are those of the unstrained bulk crystals in HSE06, plus any spin–orbit shift from r²SCAN in VASP, lined up by the atoms' potentials in each slab's middle, and followed to the interface along any field there.", "check_against_measurements": {"summary": "The valence offsets were compared with published measurements on 103 pairs, whatever face was measured, and the conduction offsets on 40, many of them derived from measured gaps. They were 0.91 and 0.93 eV off (root mean square). Half of the valence offsets were within 0.38 eV, but 19 missed by over 1 eV, and the worst by 3.9 eV. Sorted afterwards, those with a face that is said to be made neutral by a partly filled plane, or with a warning of a field, did no better than predicting no change, and those with a gap of over 6 eV were about 1.2 eV off. The work and the dipole are unchecked. About a fifth of the library was added after this comparison: most of its magnets, ordered alloys and semimetals, every crystal of over 24 atoms, and those with Pr, Nd or a noble gas.", "properties": {"valence offset": {"bar": "missed, with a mean error in a change of 0.92 eV, against a bar of 0.35 and 1.76 for predicting no change", "least_change_taken_as_resolved": "0.95 eV"}, "conduction offset": {"bar": "missed, with a mean error in a change of 0.70 eV, against a bar of 0.35 and 1.42 for predicting no change", "least_change_taken_as_resolved": "0.95 eV"}}}, "warnings": ["Only those faces of Ca₅P₃O₁₂F that have small cells were tried, so it may have one of lower energy.", "Nothing tests how far the two crystals would react in time, or whether this interface could be grown. Other faces, endings or oxygen contents can give very different values."], "caution": "Some of these results are doubtful; see the notes after them.", "substrate": {"formula": "Ag3PSe4", "space_group": "Pmn2_1", "lattice_lengths_A": [7.972, 7.166, 6.817], "face": "(010)", "cells_in_the_ending": 1, "outer_planes_before_relaxing": "Se₂, Ag₂ at 0.3 Å, PSe at 1.1 Å, Ag at 1.4 Å", "on_the_relaxed_bare_face": "each element's outermost atom lies at a depth of 0.0 Å for Se, 1.1 Å for Ag and 1.2 Å for P", "hse06_gap_eV": 1.33, "r2scan_rvv10_gap_without_spin_orbit_coupling_eV": 0.7, "spin_orbit_coupling_included": true, "bare_ionisation_energy_eV": 5.78, "bare_electron_affinity_eV": 4.45}, "film": {"formula": "Ca5P3O12F", "space_group": "P6_3/m", "lattice_lengths_A": [9.32, 9.32, 6.859], "face": "(11-20)", "cells_in_the_ending": 1, "outer_planes_before_relaxing": "Ca₂OF, O₄ at 1.1 Å, Ca₂PO at 1.4 Å, PO₂ at 1.9 Å (the cut goes through a plane of Ca₄O₂F₂, and leaves it partly filled, with Ca₂OF)", "on_the_relaxed_bare_face": "each element's outermost atom lies at a depth of 0.0 Å for O, 0.6 Å for F, 0.7 Å for Ca and 1.3 Å for P", "note": "The lattice lengths are the unstrained crystal's, and the bare levels the strained film's.", "hse06_gap_eV": 7.54, "r2scan_rvv10_gap_without_spin_orbit_coupling_eV": 6.38, "spin_orbit_coupling_included": false, "bare_ionisation_energy_eV": 7.05, "bare_electron_affinity_eV": -0.49}, "fit": "1 cell of Ca₅P₃O₁₂F(11-20) on 2 of Ag₃PSe₄(010), with [0001] along [001], in 108.7 Å² and 296 atoms; the film is strained by −0.6% and −1.2% in the plane and +0.8% along its normal", "values": {"valence_offset_eV": -2.26, "conduction_offset_eV": 3.96, "work_of_separation_J_per_m2": 0.49, "shortest_distance_across_A": 2.37, "interface_dipole_eV": -0.98, "alignment": "straddling (type I), with the lower conduction edge in Ag₃PSe₄ and the higher valence edge in Ag₃PSe₄"}, "standard_errors": {}, "definitions": {"valence_offset_eV": "The film's valence edge less the substrate's.", "conduction_offset_eV": "The film's conduction edge less the substrate's.", "work_of_separation_J_per_m2": "The energy to part the interface into two relaxed slabs, with the film still strained.", "shortest_distance_across_A": "The shortest distance between an atom of the substrate and one of the film.", "interface_dipole_eV": "How far joining raises the film's levels against the substrate's, from where a common vacuum level puts them."}, "search": ["the learned potential PET-MAD, with D3's dispersion, relaxed 32 placings, and has a work of separation of 0.55 J/m² for this one", "Ag₃PSe₄ ends, before relaxing and in one cell of its face, in Se₂, Ag₂ at 0.3 Å, PSe at 1.1 Å, Ag at 1.4 Å", "Ca₅P₃O₁₂F ends, before relaxing and in one cell of its face, in Ca₂OF, O₄ at 1.1 Å, Ca₂PO at 1.4 Å, PO₂ at 1.9 Å (the cut goes through a plane of Ca₄O₂F₂, and leaves it partly filled, with Ca₂OF)"], "other_endings": [], "bonding": "shortest distance across 2.37 Å (O–Ag, the film's atom first); contacts within 1.17 times their covalent radii and 0.7 Å of both atoms' shortest: O–Ag 2.8 per nm² at 2.37–2.42 Å, Ca–Se 5.5 per nm² at 3.02–3.38 Å", "structure": {"cell_A": [[6.817, 0.0, 0.0], [0.0, 15.944, 0.0], [0.0, 0.0, 60.48]], "symbols": "Se Se Ag Ag Se P Ag Se Se Ag P Se Ag Ag Se Se Se Se Ag Ag Se P Ag Se Se Ag P Se Ag Ag Se Se Se Se Ag Ag Se P Ag Se Se Ag P Se Ag Ag Se Se Se Se Ag Ag Se P Ag Se Se Ag P Se Ag Ag Se Se Se Se Ag Ag Se P Ag Se Se Ag P Se Ag Ag Se Se Se Se Ag Ag Se P Ag Se Se Ag P Se Ag Ag Se Se Se Se Ag Ag Se P Ag Se Se Ag P Se Ag Ag Se Se Se Se Ag Ag Se P Ag Se Se Ag P Se Ag Ag Se Se O Ca Ca F O O O O P Ca Ca O P O O O O O O P Ca Ca P O O O O O O P O Ca Ca P O O O O O Ca Ca Ca Ca F F O O O O O P Ca Ca O P O O O O O O P Ca Ca P O O O O O O P O Ca Ca P O O O O O Ca Ca Ca Ca F F O O O O O P Ca Ca O P O O O O O O P Ca Ca P O O O O O O P O Ca Ca P O O O O O Ca Ca Ca Ca F F O O O O O P Ca Ca O P O O O O O O P Ca Ca P O O O O O O P O Ca Ca P O O O O Ca Ca F O", "substrate_atoms": 128, "positions_from_the_learned_potential_A": [[3.83, 1.78, 6.55], [3.83, 6.2, 6.54], [6.08, 2.12, 7.69], [6.08, 5.84, 7.68], [0.91, 15.93, 7.53], [3.14, 0.0, 7.69], [3.67, 3.99, 8.05], [0.8, 3.98, 8.58], [4.06, 0.0, 9.75], [6.8, 15.94, 10.02], [6.62, 3.99, 10.56], [4.39, 3.98, 10.58], [3.01, 1.81, 11.31], [3.01, 6.17, 11.31], [0.47, 2.17, 11.64], [0.47, 5.8, 11.64], [3.88, 1.82, 13.85], [3.88, 6.16, 13.85], [6.42, 2.18, 14.18], [6.42, 5.79, 14.18], [0.98, 0.0, 14.93], [3.2, 0.0, 14.97], [3.41, 3.99, 15.29], [0.72, 3.99, 15.67], [4.13, 0.0, 16.99], [6.81, 0.0, 17.36], [6.6, 3.99, 17.69], [4.38, 3.99, 17.73], [3.01, 1.81, 18.48], [3.01, 6.17, 18.48], [0.47, 2.17, 18.81], [0.47, 5.8, 18.81], [3.88, 1.82, 21.01], [3.88, 6.16, 21.01], [6.42, 2.18, 21.34], [6.42, 5.79, 21.34], [0.98, 0.0, 22.09], [3.2, 0.0, 22.13], [3.41, 3.99, 22.46], [0.72, 3.99, 22.83], [4.13, 0.0, 24.15], [6.81, 0.0, 24.53], [6.6, 3.99, 24.85], [4.38, 3.99, 24.9], [3.01, 1.81, 25.64], [3.01, 6.17, 25.64], [0.47, 2.17, 25.97], [0.47, 5.8, 25.97], [3.88, 1.82, 28.18], [3.88, 6.16, 28.18], [6.42, 2.18, 28.51], [6.42, 5.79, 28.51], [0.97, 15.94, 29.13], [3.18, 0.01, 29.31], [3.48, 4.01, 29.72], [0.75, 3.98, 29.95], [3.96, 0.08, 31.39], [6.62, 15.65, 31.46], [6.68, 3.82, 31.97], [4.44, 3.96, 32.15], [2.99, 2.03, 33.16], [2.93, 6.22, 32.29], [0.39, 1.92, 32.95], [0.67, 5.48, 33.23], [3.83, 9.76, 6.55], [3.83, 14.17, 6.54], [6.08, 10.09, 7.69], [6.08, 13.81, 7.68], [0.91, 7.96, 7.53], [3.14, 7.98, 7.69], [3.67, 11.96, 8.05], [0.8, 11.96, 8.58], [4.06, 7.97, 9.75], [6.8, 7.97, 10.02], [6.62, 11.96, 10.56], [4.39, 11.96, 10.58], [3.01, 9.78, 11.31], [3.01, 14.14, 11.31], [0.47, 10.14, 11.64], [0.47, 13.77, 11.64], [3.88, 9.79, 13.85], [3.88, 14.13, 13.85], [6.42, 10.15, 14.18], [6.42, 13.76, 14.18], [0.98, 7.97, 14.93], [3.2, 7.97, 14.97], [3.41, 11.96, 15.29], [0.72, 11.96, 15.67], [4.13, 7.97, 16.99], [6.81, 7.97, 17.36], [6.6, 11.96, 17.69], [4.38, 11.96, 17.73], [3.01, 9.78, 18.48], [3.01, 14.14, 18.48], [0.47, 10.14, 18.81], [0.47, 13.77, 18.81], [3.88, 9.79, 21.01], [3.88, 14.13, 21.01], [6.42, 10.15, 21.34], [6.42, 13.76, 21.34], [0.98, 7.97, 22.09], [3.2, 7.97, 22.13], [3.41, 11.96, 22.46], [0.72, 11.96, 22.83], [4.13, 7.97, 24.15], [6.81, 7.97, 24.53], [6.6, 11.96, 24.85], [4.38, 11.96, 24.9], [3.01, 9.78, 25.64], [3.01, 14.14, 25.64], [0.47, 10.14, 25.97], [0.47, 13.77, 25.97], [3.88, 9.79, 28.18], [3.88, 14.13, 28.18], [6.42, 10.15, 28.51], [6.42, 13.76, 28.51], [1.01, 7.97, 29.33], [3.24, 7.98, 29.28], [3.51, 11.99, 29.71], [0.78, 11.91, 29.98], [4.4, 7.98, 31.17], [0.42, 7.72, 31.87], [6.72, 11.85, 32.01], [4.48, 11.66, 32.14], [2.99, 9.33, 32.85], [2.96, 13.78, 32.19], [0.56, 10.05, 33.19], [0.52, 13.69, 33.1], [0.29, 9.03, 53.94], [1.7, 5.29, 53.23], [1.64, 10.69, 53.17], [3.55, 0.15, 53.38], [0.32, 3.7, 52.96], [6.04, 13.83, 52.76], [1.64, 13.03, 52.74], [0.22, 6.76, 52.79], [0.18, 8.28, 52.62], [3.74, 14.11, 52.41], [3.62, 1.92, 52.14], [3.59, 4.27, 52.32], [0.25, 12.96, 52.03], [6.73, 11.46, 51.95], [3.52, 10.61, 51.95], [1.44, 8.74, 51.76], [5.8, 8.62, 51.72], [5.8, 1.97, 51.66], [1.45, 2.0, 51.49], [0.21, 2.9, 51.67], [0.19, 15.86, 51.22], [3.66, 8.23, 51.07], [3.59, 5.09, 51.01], [4.75, 6.08, 50.87], [2.32, 5.99, 51.1], [2.41, 15.33, 50.75], [4.88, 15.31, 50.61], [0.32, 13.5, 50.57], [3.78, 12.71, 50.51], [3.57, 11.19, 50.53], [0.13, 3.8, 50.4], [0.12, 6.17, 50.19], [0.1, 10.02, 50.1], [3.6, 15.76, 49.89], [3.61, 1.34, 49.71], [4.7, 10.5, 49.73], [2.27, 10.89, 49.75], [3.55, 4.16, 49.78], [0.17, 1.06, 49.17], [1.9, 13.29, 48.92], [1.86, 2.74, 48.93], [5.3, 2.77, 48.89], [5.34, 13.39, 48.91], [0.11, 8.04, 48.91], [3.41, 8.02, 48.88], [3.54, 15.02, 48.55], [0.15, 11.9, 48.13], [5.75, 5.31, 48.11], [1.4, 5.33, 48.13], [0.18, 14.73, 48.02], [0.18, 0.31, 47.82], [3.58, 6.07, 47.8], [3.58, 9.96, 47.7], [3.58, 12.28, 47.54], [0.17, 4.87, 47.32], [0.18, 3.33, 47.29], [3.59, 2.67, 47.22], [1.41, 0.77, 47.03], [5.76, 0.76, 47.03], [5.76, 10.07, 46.9], [1.41, 10.07, 46.9], [0.18, 10.98, 46.9], [0.17, 7.98, 46.61], [3.58, 0.15, 46.51], [3.58, 13.09, 46.22], [4.82, 14.01, 46.22], [2.35, 14.01, 46.22], [2.35, 7.37, 46.09], [4.82, 7.36, 46.09], [0.18, 5.45, 45.9], [3.59, 4.79, 45.83], [3.59, 3.25, 45.8], [0.18, 11.79, 45.58], [0.17, 14.11, 45.41], [0.18, 2.05, 45.32], [3.58, 7.81, 45.3], [3.59, 9.34, 45.1], [4.82, 2.78, 45.01], [2.35, 2.79, 45.01], [3.58, 12.16, 45.01], [0.17, 9.03, 44.48], [1.88, 5.38, 44.22], [1.88, 10.71, 44.21], [5.28, 10.71, 44.21], [5.29, 5.38, 44.21], [0.18, 0.08, 44.2], [3.58, 0.07, 44.22], [3.58, 7.07, 43.95], [0.18, 3.94, 43.41], [5.76, 13.31, 43.41], [1.41, 13.31, 43.41], [0.18, 6.76, 43.33], [0.18, 8.28, 43.13], [3.58, 14.05, 43.1], [3.58, 1.98, 43.01], [3.58, 4.31, 42.84], [0.17, 12.85, 42.62], [0.18, 11.3, 42.6], [3.59, 10.64, 42.52], [1.41, 8.74, 42.33], [5.76, 8.73, 42.33], [5.76, 2.09, 42.2], [1.41, 2.09, 42.2], [0.18, 3.01, 42.2], [0.17, 0.01, 41.91], [3.58, 8.12, 41.82], [3.58, 5.12, 41.53], [4.82, 6.03, 41.52], [2.35, 6.03, 41.52], [2.35, 15.34, 41.4], [4.82, 15.33, 41.39], [0.18, 13.43, 41.2], [3.59, 12.77, 41.13], [3.59, 11.22, 41.1], [0.18, 3.82, 40.88], [0.17, 6.14, 40.72], [0.18, 10.02, 40.62], [3.58, 15.79, 40.6], [3.6, 1.36, 40.42], [4.81, 10.75, 40.3], [2.34, 10.78, 40.31], [3.56, 4.2, 40.29], [0.07, 1.06, 39.83], [1.88, 13.32, 39.5], [1.93, 2.67, 39.53], [5.31, 2.82, 39.52], [5.27, 13.35, 39.52], [0.05, 8.07, 39.51], [3.59, 8.04, 39.51], [3.59, 15.05, 39.24], [0.1, 11.85, 38.74], [5.71, 5.23, 38.68], [1.34, 5.62, 38.7], [0.2, 14.74, 38.68], [0.19, 0.32, 38.49], [3.56, 6.09, 38.28], [3.5, 9.95, 38.27], [3.57, 12.32, 38.12], [0.21, 4.93, 37.91], [0.41, 3.4, 37.92], [3.75, 2.55, 37.85], [1.5, 0.8, 37.85], [5.87, 0.72, 37.55], [5.69, 10.08, 37.32], [1.31, 10.02, 37.55], [0.13, 10.99, 37.46], [0.29, 7.89, 37.29], [3.59, 0.17, 37.19], [3.56, 13.13, 36.79], [4.8, 14.06, 36.81], [2.34, 14.07, 36.85], [2.53, 7.67, 36.74], [4.95, 7.35, 36.45], [0.16, 5.51, 36.5], [3.38, 4.6, 36.45], [3.76, 3.12, 36.4], [0.14, 11.88, 36.21], [0.18, 14.16, 36.22], [0.42, 2.02, 36.01], [3.65, 7.78, 35.69], [3.75, 9.21, 35.15], [5.15, 3.04, 35.74], [2.79, 2.21, 35.6], [3.55, 12.22, 35.59], [5.18, 10.88, 35.09], [5.16, 5.32, 35.13], [0.56, 0.01, 35.05], [3.51, 6.81, 34.51]], "relaxed_positions_A": [[3.83, 1.78, 6.55], [3.83, 6.2, 6.54], [6.08, 2.12, 7.69], [6.08, 5.84, 7.68], [0.91, 15.93, 7.53], [3.14, 0.0, 7.69], [3.67, 3.99, 8.05], [0.8, 3.98, 8.58], [4.06, 0.0, 9.75], [6.8, 15.94, 10.02], [6.62, 3.99, 10.56], [4.39, 3.98, 10.58], [3.01, 1.81, 11.31], [3.01, 6.17, 11.31], [0.47, 2.17, 11.64], [0.47, 5.8, 11.64], [3.88, 1.82, 13.85], [3.88, 6.16, 13.85], [6.42, 2.18, 14.18], [6.42, 5.79, 14.18], [0.98, 0.0, 14.93], [3.2, 0.0, 14.97], [3.41, 3.99, 15.29], [0.72, 3.99, 15.67], [4.13, 0.0, 16.99], [6.81, 0.0, 17.36], [6.6, 3.99, 17.69], [4.38, 3.99, 17.73], [3.01, 1.81, 18.48], [3.01, 6.17, 18.48], [0.47, 2.17, 18.81], [0.47, 5.8, 18.81], [3.88, 1.82, 21.01], [3.88, 6.16, 21.01], [6.42, 2.18, 21.34], [6.42, 5.79, 21.34], [0.98, 0.0, 22.09], [3.2, 0.0, 22.13], [3.41, 3.99, 22.46], [0.72, 3.99, 22.83], [4.13, 0.0, 24.15], [6.81, 0.0, 24.53], [6.6, 3.99, 24.85], [4.38, 3.99, 24.9], [3.01, 1.81, 25.64], [3.01, 6.17, 25.64], [0.47, 2.17, 25.97], [0.47, 5.8, 25.97], [3.88, 1.82, 28.18], [3.88, 6.16, 28.18], [6.42, 2.18, 28.51], [6.42, 5.79, 28.51], [0.97, 15.94, 29.13], [3.19, 0.01, 29.32], [3.46, 4.0, 29.69], [0.75, 3.98, 29.94], [3.96, 0.07, 31.4], [6.61, 15.67, 31.46], [6.69, 3.81, 31.97], [4.44, 3.96, 32.12], [2.99, 2.07, 33.2], [2.94, 6.22, 32.29], [0.4, 1.91, 32.95], [0.68, 5.46, 33.24], [3.83, 9.76, 6.55], [3.83, 14.17, 6.54], [6.08, 10.09, 7.69], [6.08, 13.81, 7.68], [0.91, 7.96, 7.53], [3.14, 7.98, 7.69], [3.67, 11.96, 8.05], [0.8, 11.96, 8.58], [4.06, 7.97, 9.75], [6.8, 7.97, 10.02], [6.62, 11.96, 10.56], [4.39, 11.96, 10.58], [3.01, 9.78, 11.31], [3.01, 14.14, 11.31], [0.47, 10.14, 11.64], [0.47, 13.77, 11.64], [3.88, 9.79, 13.85], [3.88, 14.13, 13.85], [6.42, 10.15, 14.18], [6.42, 13.76, 14.18], [0.98, 7.97, 14.93], [3.2, 7.97, 14.97], [3.41, 11.96, 15.29], [0.72, 11.96, 15.67], [4.13, 7.97, 16.99], [6.81, 7.97, 17.36], [6.6, 11.96, 17.69], [4.38, 11.96, 17.73], [3.01, 9.78, 18.48], [3.01, 14.14, 18.48], [0.47, 10.14, 18.81], [0.47, 13.77, 18.81], [3.88, 9.79, 21.01], [3.88, 14.13, 21.01], [6.42, 10.15, 21.34], [6.42, 13.76, 21.34], [0.98, 7.97, 22.09], [3.2, 7.97, 22.13], [3.41, 11.96, 22.46], [0.72, 11.96, 22.83], [4.13, 7.97, 24.15], [6.81, 7.97, 24.53], [6.6, 11.96, 24.85], [4.38, 11.96, 24.9], [3.01, 9.78, 25.64], [3.01, 14.14, 25.64], [0.47, 10.14, 25.97], [0.47, 13.77, 25.97], [3.88, 9.79, 28.18], [3.88, 14.13, 28.18], [6.42, 10.15, 28.51], [6.42, 13.76, 28.51], [1.01, 7.98, 29.35], [3.24, 7.98, 29.29], [3.5, 11.98, 29.69], [0.78, 11.92, 29.97], [4.41, 7.98, 31.18], [0.42, 7.72, 31.91], [6.72, 11.85, 32.01], [4.49, 11.65, 32.13], [2.99, 9.31, 32.88], [2.96, 13.76, 32.21], [0.56, 10.05, 33.19], [0.51, 13.7, 33.09], [0.29, 9.03, 53.94], [1.71, 5.29, 53.24], [1.64, 10.69, 53.18], [3.55, 0.15, 53.38], [0.32, 3.69, 52.97], [6.04, 13.83, 52.77], [1.64, 13.03, 52.75], [0.22, 6.76, 52.8], [0.18, 8.28, 52.62], [3.75, 14.11, 52.41], [3.62, 1.91, 52.15], [3.59, 4.27, 52.32], [0.25, 12.96, 52.04], [6.73, 11.46, 51.96], [3.52, 10.61, 51.95], [1.44, 8.74, 51.77], [5.8, 8.62, 51.73], [5.8, 1.97, 51.67], [1.45, 2.0, 51.5], [0.21, 2.9, 51.68], [0.19, 15.86, 51.22], [3.66, 8.23, 51.08], [3.6, 5.09, 51.01], [4.75, 6.08, 50.88], [2.32, 5.99, 51.1], [2.42, 15.33, 50.76], [4.88, 15.31, 50.62], [0.33, 13.5, 50.58], [3.78, 12.71, 50.52], [3.57, 11.19, 50.54], [0.13, 3.8, 50.41], [0.12, 6.17, 50.19], [0.11, 10.02, 50.1], [3.6, 15.76, 49.9], [3.61, 1.34, 49.72], [4.7, 10.5, 49.73], [2.27, 10.89, 49.76], [3.55, 4.16, 49.79], [0.17, 1.05, 49.18], [1.9, 13.29, 48.92], [1.86, 2.74, 48.94], [5.3, 2.77, 48.9], [5.34, 13.39, 48.91], [0.12, 8.04, 48.91], [3.41, 8.02, 48.88], [3.54, 15.02, 48.56], [0.15, 11.9, 48.13], [5.75, 5.31, 48.12], [1.4, 5.33, 48.14], [0.18, 14.73, 48.03], [0.18, 0.31, 47.83], [3.58, 6.07, 47.81], [3.59, 9.96, 47.71], [3.58, 12.28, 47.54], [0.18, 4.87, 47.33], [0.18, 3.33, 47.3], [3.59, 2.67, 47.22], [1.41, 0.77, 47.04], [5.76, 0.76, 47.03], [5.76, 10.07, 46.9], [1.41, 10.07, 46.9], [0.18, 10.98, 46.9], [0.18, 7.98, 46.61], [3.59, 0.14, 46.52], [3.58, 13.09, 46.23], [4.82, 14.01, 46.23], [2.35, 14.01, 46.23], [2.35, 7.37, 46.1], [4.82, 7.36, 46.1], [0.18, 5.45, 45.91], [3.59, 4.79, 45.83], [3.59, 3.25, 45.81], [0.18, 11.79, 45.59], [0.18, 14.11, 45.42], [0.18, 2.05, 45.33], [3.59, 7.81, 45.3], [3.59, 9.34, 45.1], [4.82, 2.78, 45.02], [2.35, 2.79, 45.02], [3.58, 12.16, 45.01], [0.18, 9.03, 44.48], [1.88, 5.38, 44.22], [1.88, 10.71, 44.21], [5.28, 10.71, 44.22], [5.29, 5.38, 44.22], [0.18, 0.08, 44.21], [3.58, 0.07, 44.23], [3.58, 7.07, 43.95], [0.18, 3.94, 43.42], [5.76, 13.31, 43.42], [1.41, 13.31, 43.42], [0.18, 6.76, 43.33], [0.18, 8.28, 43.13], [3.58, 14.05, 43.11], [3.59, 1.98, 43.01], [3.58, 4.31, 42.85], [0.18, 12.85, 42.63], [0.18, 11.3, 42.6], [3.59, 10.64, 42.53], [1.41, 8.74, 42.34], [5.76, 8.73, 42.34], [5.76, 2.09, 42.21], [1.41, 2.09, 42.21], [0.18, 3.01, 42.2], [0.18, 0.01, 41.92], [3.59, 8.12, 41.82], [3.58, 5.12, 41.53], [4.82, 6.03, 41.53], [2.35, 6.03, 41.53], [2.35, 15.34, 41.4], [4.82, 15.33, 41.4], [0.18, 13.43, 41.21], [3.59, 12.77, 41.14], [3.59, 11.22, 41.11], [0.18, 3.82, 40.89], [0.18, 6.14, 40.72], [0.18, 10.02, 40.63], [3.59, 15.79, 40.61], [3.61, 1.36, 40.42], [4.81, 10.75, 40.3], [2.34, 10.78, 40.31], [3.56, 4.2, 40.3], [0.06, 1.06, 39.83], [1.88, 13.32, 39.52], [1.93, 2.67, 39.55], [5.31, 2.83, 39.53], [5.28, 13.35, 39.53], [0.04, 8.08, 39.52], [3.58, 8.03, 39.5], [3.59, 15.05, 39.25], [0.1, 11.85, 38.73], [5.71, 5.22, 38.68], [1.33, 5.62, 38.7], [0.19, 14.74, 38.69], [0.19, 0.32, 38.49], [3.55, 6.08, 38.29], [3.51, 9.96, 38.29], [3.58, 12.32, 38.11], [0.2, 4.93, 37.91], [0.41, 3.4, 37.93], [3.75, 2.56, 37.85], [1.5, 0.81, 37.86], [5.87, 0.72, 37.55], [5.69, 10.07, 37.32], [1.32, 10.03, 37.54], [0.14, 10.99, 37.46], [0.29, 7.89, 37.3], [3.59, 0.18, 37.2], [3.56, 13.14, 36.78], [4.8, 14.08, 36.8], [2.34, 14.08, 36.86], [2.52, 7.65, 36.73], [4.94, 7.35, 36.46], [0.15, 5.51, 36.5], [3.37, 4.6, 36.44], [3.76, 3.11, 36.41], [0.13, 11.88, 36.21], [0.18, 14.17, 36.24], [0.42, 2.02, 36.03], [3.64, 7.77, 35.69], [3.74, 9.22, 35.17], [5.15, 3.05, 35.74], [2.79, 2.2, 35.61], [3.56, 12.24, 35.57], [5.18, 10.88, 35.1], [5.15, 5.33, 35.14], [0.56, 0.02, 35.06], [3.52, 6.82, 34.5]], "largest_force_eV_per_A": 0.077}, "notes_on_the_results": {"warnings": ["Ca₅P₃O₁₂F's bare levels, and so the dipole, are those of its partly filled plane, and may be far from a real surface's. So may the line-up, where the crystals hardly bond."]}, "run_times": ["structure search with the learned potential PET-MAD and D3 (296 atoms): 1,107 s on 16 vCPUs (AMD EPYC).", "r²SCAN+rVV10 potentials and edges of a bulk crystal in our DFT code, 2 runs (16 to 42 atoms): 12 to 20 s each on 16 vCPUs (AMD EPYC).", "HSE06 band edges of a bulk crystal in our DFT code (16 atoms): 16 s on 16 vCPUs (AMD EPYC).", "HSE06 band edges of a bulk crystal in our DFT code (42 atoms): 17 s on 60 vCPUs (AMD EPYC).", "r²SCAN+rVV10 relaxation of a slab in our DFT code (296 atoms): 1,079 s on 60 vCPUs (Intel Xeon).", "r²SCAN+rVV10 single point of a slab in our DFT code (296 atoms): 540 s on 60 vCPUs (Intel Xeon).", "r²SCAN+rVV10 relaxation of a slab in our DFT code, 2 runs (128 to 168 atoms): 506 to 612 s each on 16 vCPUs (Intel Xeon).", "r²SCAN+rVV10 single point of a slab in our DFT code, 2 runs (128 to 168 atoms): 176 to 223 s each on 16 vCPUs (AMD EPYC, Intel Xeon)."]}